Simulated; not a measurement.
{"formula": "ZrPd4As2", "space_group": "P4_2/mnm", "property": "Bader charges", "method": {"name": "r²SCAN, with Bader's analysis of the density", "program": "our DFT code", "known_error": "In our tests on over 100 crystals, our DFT code's and VASP's mean charges of an element differed by 0.01 e in the median, and by about 0.3 e at most, in perchlorates, where our DFT code's match a calculation with all the electrons."}, "notes": ["A Bader charge is not an oxidation state: in a salt it's usually smaller, and in an alloy it also counts how the atoms share the space.", "Our own script averages the atoms' charges, and gives any maximum of the density on a bond between two like atoms of a non-metal or metalloid to those atoms.", "Electrons between the atoms, as in an electride, count as an atom's unless the density has a maximum there."], "structure": {"cell": {"a": 7.55, "c": 4.061}, "sites": [["Zr", "2a", 0, 0, 0], ["Pd", "8i", 0.1736, 0.5742, 0], ["As", "4f", 0.2657, 0.2657, 0]], "relaxed_in": "r²SCAN", "starting_structure": "a guess, made by putting other elements into another crystal's structure, and relaxing or resizing it with learned potentials"}, "values": {"mean_charges_e": {"Zr": 1.71, "Pd": -0.28, "As": -0.3}, "mean_basin_volumes_Å3": {"Zr": 15.9, "Pd": 16.6, "As": 16.8}}, "ground_state": {"method": "r²SCAN", "program": "our DFT code", "energy_above_hull_meV_per_atom": 112, "magnetic_order": "none"}, "run_times": {"this_property": ["Our DFT code, r²SCAN single point with Bader charges (14 atoms, 384 k-points): 68 s on 4 vCPUs (Intel Xeon)."]}}